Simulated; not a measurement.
{"material": "amorphous Mg₄₄Si₃₈Al₁₈ oxide", "family": "silicate, aluminate and oxynitride glasses", "design": {"Al": 18, "Mg": 44, "Sr": 0, "La": 0, "Y": 0, "Sc": 0, "Ta": 0, "Ti": 0, "nitrogen": 0}, "nominal_atomic_percent": {"Mg": 17.81, "Si": 15.38, "Al": 7.29, "O": 59.51}, "method": "One small cell of this glass, which a learned potential quenched from the melt. r²SCAN in the DFT code relaxed the atoms without spin, in a cell whose volume the potential had set, and HSE06 was run on the result. A gap lies between a cell's highest filled and lowest empty levels at Γ, so tail and defect states count. The formation energy is from the elements' crystals and O₂ and N₂ molecules, with no correction. The quench is many orders of magnitude faster than any real melt's, and the glass has no hydrogen or pores, so a deposited film may be denser or lighter. This composition may crystallise or unmix when it is really melted.", "check_against_measurements": "None of these values has been checked against measurements.", "atoms_in_the_cell": {"Al": 6, "Mg": 14, "O": 47, "Si": 12}, "shows_crystalline_order": false, "formation_energy_ev_per_atom": -2.951, "r2scan_gap_ev": 4.19, "hse06_gap_ev": 5.285, "relaxation": {"converged": true, "steps": 5, "energy_change_ev": -0.078, "largest_force_left_ev_per_angstrom": 0.052}, "structure_from_the_learned_potential": {"cubic_cell_side_angstrom": 9.95, "positions_angstrom": {"Al": [[2.019, 4.705, 3.058], [3.935, 0.191, 3.597], [8.534, 1.57, 0.877], [2.994, 2.645, 8.013], [8.812, 5.73, 5.871], [5.419, 9.028, 8.373]], "Mg": [[9.367, 6.106, 2.607], [1.494, 7.972, 0.12], [6.449, 1.964, 3.219], [0.625, 0.116, 8.398], [0.284, 2.121, 6.16], [5.921, 9.754, 1.541], [7.779, 9.179, 5.987], [2.34, 5.713, 5.701], [6.987, 7.746, 3.793], [6.624, 6.492, 0.244], [2.622, 0.035, 6.168], [6.525, 4.763, 4.386], [4.464, 3.894, 0.266], [4.34, 6.183, 8.262]], "O": [[2.737, 4.013, 4.51], [2.745, 6.598, 9.493], [2.592, 4.555, 1.393], [5.341, 6.236, 3.703], [0.128, 8.067, 8.734], [1.891, 6.35, 3.871], [6.113, 8.177, 5.509], [8.547, 9.279, 4.066], [1.29, 9.209, 3.542], [4.791, 9.719, 9.859], [5.029, 5.615, 1.131], [3.545, 8.734, 4.693], [7.098, 2.614, 7.836], [8.635, 7.488, 6.549], [8.812, 0.925, 6.646], [3.449, 7.679, 2.296], [7.825, 3.267, 3.634], [6.872, 1.479, 1.35], [9.537, 0.565, 1.883], [0.508, 5.219, 9.792], [1.728, 1.593, 7.363], [3.49, 0.67, 1.952], [0.637, 6.136, 6.602], [3.66, 2.063, 9.576], [0.074, 1.699, 4.149], [8.249, 6.13, 4.202], [6.766, 9.939, 7.747], [5.566, 4.578, 8.634], [7.179, 4.898, 6.342], [6.141, 7.81, 1.853], [2.77, 4.24, 8.734], [8.221, 5.741, 1.088], [3.954, 3.055, 6.628], [1.072, 8.906, 6.598], [0.321, 4.246, 2.989], [8.823, 0.947, 9.183], [3.268, 1.391, 4.731], [5.658, 0.205, 3.461], [5.241, 3.176, 4.247], [3.943, 6.607, 6.349], [5.784, 7.402, 8.734], [9.621, 3.904, 5.493], [0.835, 7.333, 1.853], [2.097, 9.822, 9.747], [4.205, 9.117, 7.084], [8.193, 4.858, 8.633], [9.035, 3.201, 0.652]], "Si": [[3.43, 0.588, 0.341], [9.789, 0.136, 3.397], [9.382, 3.285, 3.977], [0.205, 7.65, 7.175], [8.961, 4.681, 0.108], [3.861, 2.902, 5.028], [6.919, 4.235, 7.814], [4.877, 6.776, 2.263], [4.544, 8.044, 5.826], [7.83, 1.183, 7.913], [2.095, 5.178, 9.881], [1.921, 7.749, 2.997]]}}, "structure_relaxed_by_dft": {"cubic_cell_side_angstrom": 9.95, "positions_angstrom": {"Al": [[2.018, 4.704, 3.055], [3.949, 0.192, 3.624], [8.517, 1.576, 0.878], [2.985, 2.664, 8.027], [8.814, 5.746, 5.862], [5.399, 9.036, 8.383]], "Mg": [[9.355, 6.081, 2.602], [1.454, 7.965, 0.099], [6.481, 1.93, 3.258], [0.608, 0.122, 8.392], [0.256, 2.128, 6.186], [5.868, 9.768, 1.567], [7.768, 9.168, 6.009], [2.352, 5.741, 5.697], [6.951, 7.749, 3.805], [6.643, 6.535, 0.229], [2.605, 0.032, 6.168], [6.538, 4.75, 4.371], [4.523, 3.893, 0.245], [4.352, 6.177, 8.273]], "O": [[2.745, 4.021, 4.511], [2.747, 6.624, 9.502], [2.608, 4.575, 1.399], [5.34, 6.215, 3.684], [0.104, 8.069, 8.71], [1.87, 6.348, 3.874], [6.104, 8.179, 5.525], [8.558, 9.279, 4.088], [1.289, 9.185, 3.504], [4.76, 9.712, 9.868], [5.049, 5.617, 1.101], [3.553, 8.732, 4.7], [7.128, 2.615, 7.825], [8.634, 7.487, 6.54], [8.816, 0.89, 6.666], [3.439, 7.647, 2.268], [7.85, 3.252, 3.614], [6.86, 1.469, 1.365], [9.526, 0.57, 1.892], [0.531, 5.202, 9.788], [1.711, 1.613, 7.386], [3.532, 0.665, 1.964], [0.65, 6.152, 6.597], [3.646, 2.065, 9.591], [0.078, 1.687, 4.177], [8.232, 6.128, 4.19], [6.756, 9.941, 7.761], [5.601, 4.582, 8.613], [7.195, 4.885, 6.322], [6.134, 7.815, 1.857], [2.82, 4.277, 8.74], [8.231, 5.748, 1.064], [3.945, 3.068, 6.631], [1.057, 8.923, 6.586], [0.325, 4.235, 2.983], [8.818, 0.943, 9.189], [3.267, 1.393, 4.75], [5.667, 0.189, 3.493], [5.24, 3.16, 4.242], [3.937, 6.628, 6.366], [5.784, 7.41, 8.72], [9.626, 3.897, 5.491], [0.825, 7.302, 1.832], [2.065, 9.83, 9.767], [4.188, 9.131, 7.095], [8.225, 4.863, 8.605], [9.003, 3.21, 0.644]], "Si": [[3.409, 0.585, 0.353], [9.789, 0.128, 3.402], [9.395, 3.277, 3.982], [0.195, 7.663, 7.149], [8.97, 4.685, 0.091], [3.861, 2.902, 5.03], [6.951, 4.233, 7.797], [4.886, 6.762, 2.246], [4.54, 8.059, 5.846], [7.832, 1.173, 7.919], [2.116, 5.198, 9.888], [1.914, 7.723, 2.965]]}}, "run_times": ["a learned potential's quench at 7 K/ps in LAMMPS, 4 melts to a run, 4 runs (398 to 400 atoms): 3,929 to 5,054 s each on 4 vCPUs (AMD EPYC).", "a learned potential's quench of 6 small cells in LAMMPS (79 atoms): 212 s on 4 vCPUs (AMD EPYC).", "r²SCAN relaxation, 6 runs (79 atoms): 21 to 43 s each on 16 vCPUs (AMD EPYC, Intel Xeon).", "r²SCAN single point, 6 runs (79 atoms): 6 to 16 s each on 16 vCPUs (AMD EPYC, Intel Xeon).", "HSE06 single point, 6 runs (79 atoms): 13 to 37 s each on 16 vCPUs (AMD EPYC, Intel Xeon)."]}